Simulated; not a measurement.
{"property": "how strain changes a point defect's energies", "host": "wurtzite AlN", "formula": "AlN", "defect": "Ga on a site of Al paired with Hf on a site of Al", "symbol": "Ga_Al–Hf_Al", "method": "Plane-wave PAW DFT, in a supercell of 300 sites with one k-point at Γ, Gaussian smearing of 0.01 eV and no symmetry, at 0 K and without vibrations, dispersion or spin–orbit coupling. Each charge starts from its own lowest site, structure and spin, which a search of many sites, rebonded shapes and random moves had found in r²SCAN and HSE06, without strain and with an older build. HSE06 relaxed the atoms to 0.005 eV/Å without strain, and to 0.01 at each strain of the series. DD-r²SCAN and r²SCAN each moved the atoms again, without strain. Each method has its own lattice and elastic constants, and its cutoff's middle is 510 eV in HSE06, 570 eV in DD-r²SCAN and 570 eV in r²SCAN. DD-r²SCAN is a dielectric-dependent global hybrid on r²SCAN, whose 23.6% of exact exchange is the inverse of r²SCAN's optical permittivity. G₀W₀ gives only the slope of the host's gap, on r²SCAN's orbitals and lattice and among 6×6×2 k-points, and warned that its gap or screening isn't converged. Each relaxed cell was searched for lower electronic states, with an open shell's net spin held. A strained one starts from the unstrained structure and magnetic order, so another form may come lower under strain. Dipoles come from the stress less the perfect supercell's, averaged over the defect's own symmetry. Charged formation energies have Kumagai and Oba's correction, with r²SCAN's static permittivity and its slope in the strain. Their dipoles take the band edge's own slope, in place of the program's estimated offset.", "known_error": "Against measurements, and as a share of their mean size, HSE06 missed the volumes of 12 dopants in Si, Ge, GaAs and diamond by 20% on average, the pressure shifts of 16 levels in Si, Ge, GaAs and InP by 19%, and the traceless dipoles of 6 defects in Si and diamond by 26%, with every clear sign right. Most of those levels' shifts are largely the band's own. No other host was checked, and so no oxide or nitride.", "definitions": "Strain and stress are positive in tension. The conventional cell's a lies along x and its b in the plane of x and y, and tensors are listed as xx, yy, zz, yz, xz and xy. The elastic dipole is minus the formation energy's slope in the strain, with the atoms' chemical potentials fixed. The relaxation volume is that energy's slope in the pressure, where 1 Å³ is 6.24 meV/GPa. It's the crystal's change of volume at a fixed number of sites. An atom's listed neighbours are only its nearest, and may leave out bonds that are over about a tenth longer. A charged defect's values depend on where its electrons go, and have the Fermi level tied to the valence band's top unless they name the conduction band. Where a strain splits either edge, dipoles and slopes take its mean, while the series takes the highest valence state and the lowest conduction one. Under biaxial strain the crystal is a film on the named plane with a free face, and under uniaxial stress a bar along the named direction with free sides, both by linear elasticity. Slopes are for the printed orientation under each equivalent plane or direction. The series takes at each sign the one that lowers the energy most, as if the defect could turn. Each charge is oriented and turned by itself, so the difference of two charges' printed slopes needn't be a level's. The values hold only for the printed form and its copies under the host's symmetry. Any form on an unlike site or along an unlike bond (basal instead of along c, or the reverse) wasn't strained, though it can lie close in energy and have slopes of the other sign.", "notes": [], "host_crystal": {"space_group": "P6_3mc", "a_b_c_Å": {"HSE06": [3.105, 3.105, 4.968], "DD-r²SCAN": [3.094, 3.094, 4.951], "r²SCAN": [3.107, 3.107, 4.979]}, "volume_per_atom_Å3": {"HSE06": 10.37, "DD-r²SCAN": 10.26, "r²SCAN": 10.41}, "bulk_modulus_GPa": {"HSE06": 212, "DD-r²SCAN": 220, "r²SCAN": 210}, "elastic_constants_in_HSE06_GPa": {"C11": 406, "C12": 140, "C13": 110, "C33": 381, "C44": 123, "C66": 133}, "band_gap_eV": {"HSE06": 5.62, "DD-r²SCAN": 6.79, "r²SCAN": 4.91}, "gap_under_pressure_meV_per_GPa": {"HSE06": 43.7, "DD-r²SCAN": 43.8, "r²SCAN": 42.1, "G₀W₀": 47.5}, "dipole_to_add_per_unit_charge_for_the_conduction_band_in_HSE06_eV": [12.2, 12.2, 4.4, 0.0, 0.0, 0.0]}, "states": [{"charge": 1, "net_spin_μB": 0, "structure_in_HSE06": {"point_group_within_0.1_Å": "m", "in_words": "One Hf has 4 N at 2.02 to 2.04 Å, and lies on a site of Al, which in the perfect crystal has 4 neighbours at a mean 1.89 Å. One Ga has 4 N at 1.93 to 1.97 Å, and lies on a site of Al, which in the perfect crystal has 4 neighbours at a mean 1.89 Å.", "nearest_atoms_Å": ["Ga 0.80 0.46 1.31", "Hf -0.80 -0.46 -1.31", "N 2.35 -0.48 0.66", "N 0.76 0.44 3.23", "N 0.76 2.28 0.66", "N -0.84 -0.48 0.73", "N -0.80 -2.40 -1.86", "N 0.89 0.51 -1.86", "N -2.48 0.51 -1.86"]}, "Bader_charges_and_volumes_in_HSE06": "Hf +2.38 e and 11.2 Å³; Ga +1.68 e and 8.8 Å³; the perfect host's Al +2.48 e and 3.7 Å³; the perfect host's N -2.48 e and 17.0 Å³", "elastic_dipole_eV": {"HSE06": [11.6, 11.5, 15.6, -0.2, -0.3, 0.0], "DD-r²SCAN": [11.9, 11.8, 15.9, -0.2, -0.3, 0.0], "r²SCAN": [11.3, 11.2, 15.8, -0.2, -0.3, 0.1]}, "relaxation_volume_Å3": {"HSE06": 9.9, "DD-r²SCAN": 9.7, "r²SCAN": 9.9}, "relaxation_volume_with_the_Fermi_level_at_the_conduction_band_Å3": {"HSE06": 16.9, "DD-r²SCAN": 16.8, "r²SCAN": 16.6}, "slopes_of_the_formation_energy": {"meV_per_%_of_biaxial_strain": {"(0 0 1)": {"HSE06": -141, "DD-r²SCAN": -147, "r²SCAN": -138}}, "meV_per_%_of_strain_under_uniaxial_stress": {"[1 0 0], [1 1 0], [0 1 0]": {"HSE06": -50, "DD-r²SCAN": -53, "r²SCAN": -49}}}}, {"charge": 0, "net_spin_μB": 1, "structure_in_HSE06": {"point_group_within_0.04_Å": "1", "in_words": "One Hf has 4 N at 2.03 to 2.12 Å, and lies 0.16 Å from a site of Al, which in the perfect crystal has 4 neighbours at a mean 1.89 Å. One Ga has 4 N at 1.93 to 1.95 Å, and lies on a site of Al, which in the perfect crystal has 4 neighbours at a mean 1.89 Å. The largest moments, in μB, are 0.34 on Hf.", "nearest_atoms_Å": ["Ga 0.78 0.40 1.30", "Hf -0.78 -0.40 -1.30", "N 0.79 2.23 0.71", "N 0.78 0.37 3.25", "N 2.36 -0.54 0.66", "N -0.82 -0.58 0.78", "N 0.97 0.44 -1.92", "N -2.52 0.43 -1.92", "N -0.78 -2.45 -1.82"]}, "Bader_charges_and_volumes_in_HSE06": "Hf +2.04 e and 12.8 Å³; Ga +1.67 e and 8.8 Å³", "elastic_dipole_eV": {"HSE06": [15.3, 16.7, 14.1, 0.0, -0.4, 0.0], "DD-r²SCAN": [15.7, 17.1, 14.6, 0.0, -0.4, 0.0], "r²SCAN": [14.8, 16.3, 14.3, 0.1, -0.4, 0.0]}, "relaxation_volume_Å3": {"HSE06": 11.6, "DD-r²SCAN": 11.4, "r²SCAN": 11.5}, "slopes_of_the_formation_energy": {"meV_per_%_of_biaxial_strain": {"(0 0 1)": {"HSE06": -239, "DD-r²SCAN": -245, "r²SCAN": -232}}, "meV_per_%_of_strain_under_uniaxial_stress": {"[1 0 0]": {"HSE06": -76, "DD-r²SCAN": -78, "r²SCAN": -73}, "[1 1 0], [0 1 0]": {"HSE06": -89, "DD-r²SCAN": -92, "r²SCAN": -87}}}}, {"charge": -1, "net_spin_μB": 0, "structure_in_HSE06": {"point_group_within_0.1_Å": "m", "in_words": "One Hf has 4 N at 2.02 to 2.19 Å and 1 Ga at 2.72 Å, and lies 0.24 Å from a site of Al, which in the perfect crystal has 4 neighbours at a mean 1.89 Å. One Ga has 3 N at 2.01 to 2.07 Å and 1 Hf at 2.72 Å, and lies on a site of Al, which in the perfect crystal has 4 neighbours at a mean 1.89 Å. One N lies between the sites, with 2 Al at 1.79 Å, 1 Al at 1.95 Å and 1 Hf at 2.02 Å. A site of N, which in the perfect crystal has 4 neighbours at a mean 1.89 Å, is empty, with 1 Hf at 1.71 Å, 1 Ga at 1.87 Å and 2 Al at 2.06 Å from its middle. The host's other largest moves are N by 0.31 Å.", "nearest_atoms_Å": ["Ga 0.21 0.12 -1.72", "N 0.57 0.33 1.06", "Hf -1.11 -0.64 0.52", "Al 0.38 2.10 0.89", "Al 2.02 -0.72 0.89", "Al 0.40 0.23 3.01", "N 1.91 -0.72 -2.40", "N 0.33 2.02 -2.40", "N -1.20 -2.64 0.07", "N -2.89 0.28 0.07", "N -1.44 -0.83 -2.51", "N -1.26 -0.73 2.70"]}, "Bader_charges_and_volumes_in_HSE06": "Hf +2.25 e and 11.5 Å³; Ga +0.76 e and 13.7 Å³; N -2.29 e and 14.3 Å³", "elastic_dipole_eV": {"HSE06": [24.5, 25.7, 16.0, 3.5, 6.1, -1.0], "DD-r²SCAN": [25.2, 26.4, 16.5, 3.8, 6.7, -1.0], "r²SCAN": [24.1, 25.2, 15.4, 3.6, 6.3, -1.0]}, "relaxation_volume_Å3": {"HSE06": 16.4, "DD-r²SCAN": 16.2, "r²SCAN": 16.2}, "relaxation_volume_with_the_Fermi_level_at_the_conduction_band_Å3": {"HSE06": 9.4, "DD-r²SCAN": 9.2, "r²SCAN": 9.5}, "slopes_of_the_formation_energy": {"meV_per_%_of_biaxial_strain": {"(0 0 1)": {"HSE06": -410, "DD-r²SCAN": -423, "r²SCAN": -409}}, "meV_per_%_of_strain_under_uniaxial_stress": {"[1 0 0], [1 1 0]": {"HSE06": -138, "DD-r²SCAN": -143, "r²SCAN": -139}, "[0 1 0]": {"HSE06": -160, "DD-r²SCAN": -165, "r²SCAN": -160}}}}], "levels": [{"transition": "(+1/0)", "above_the_valence_band_eV": {"HSE06": 4.93, "DD-r²SCAN": 5.45, "r²SCAN": 4.32}, "growth_of_its_distance_from_the_valence_band_meV_per_GPa": {"HSE06": 10, "DD-r²SCAN": 10, "r²SCAN": 10}, "growth_of_its_distance_from_the_conduction_band_meV_per_GPa": {"HSE06": 33, "DD-r²SCAN": 33, "r²SCAN": 32}}, {"transition": "(0/-1)", "notes": ["These charges' lowest forms are different centres, on unlike sites, along unlike axes or with their parts exchanged. So this level and its shifts hold only if the defect can move from one to the other."], "above_the_valence_band_eV": {"HSE06": 5.02, "DD-r²SCAN": 5.73, "r²SCAN": 4.46}, "growth_of_its_distance_from_the_valence_band_meV_per_GPa": {"HSE06": 30, "DD-r²SCAN": 30, "r²SCAN": 29}, "growth_of_its_distance_from_the_conduction_band_meV_per_GPa": {"HSE06": 14, "DD-r²SCAN": 14, "r²SCAN": 13}}], "agreement_of_the_methods": "Each of the defect's volumes and slopes has 3 methods. Of the 17 that aren't close to zero, they agree on every sign, and their range is a median 3% of the largest size. They agree on the order of the charges' volumes.", "series_in_HSE06": {"hydrostatic_pressure": {"volume_change_%": [-1.5, 0.0, 1.5], "pressure_GPa": [3.27, 0.0, -3.08], "band_gap_eV": [5.761, 5.623, 5.485], "charge_+1": {"change_in_formation_energy_meV": [200, 0, -193], "the_same_at_the_conduction_band_meV": [339, 0, -330], "mean_distance_from_Hf_to_its_4_nearest_N_Å": [2.018, 2.024, 2.031], "mean_distance_from_Ga_to_its_4_nearest_N_Å": [1.931, 1.94, 1.949]}, "charge_0": {"change_in_formation_energy_meV": [232, 0, -226], "mean_distance_from_Hf_to_its_4_nearest_N_Å": [2.061, 2.067, 2.073], "mean_distance_from_Ga_to_its_4_nearest_N_Å": [1.933, 1.943, 1.952]}, "charge_-1": {"change_in_formation_energy_meV": [327, 0, -322], "mean_distance_from_Hf_to_its_4_nearest_N_Å": [2.073, 2.079, 2.085], "mean_distance_from_Ga_to_its_3_nearest_N_Å": [2.019, 2.031, 2.044]}, "(+1/0)_above_the_valence_band_eV": [4.961, 4.929, 4.896], "(0/-1)_between_different_centres_above_the_valence_band_eV": [5.115, 5.021, 4.925]}, "biaxial_strain_on_(0 0 1)": {"strain_%": [-2.0, -1.0, 0.0, 1.0, 2.0], "stress_GPa": [-10.51, -5.05, 0.0, 4.65, 8.92], "volume_change_per_unit_strain": 1.42, "band_gap_eV": [6.014, 5.84, 5.623, 5.405, 5.189], "rise_of_the_valence_top_beyond_its_mean_slope_meV": [28, -2, 0, -4, -15], "charge_+1": {"change_in_formation_energy_meV": [301, 136, 0, -145, -298], "the_same_at_the_conduction_band_meV": [692, 354, 0, -363, -731], "mean_distance_from_Hf_to_its_4_nearest_N_Å": [2.008, 2.016, 2.024, 2.033, 2.042], "mean_distance_from_Ga_to_its_4_nearest_N_Å": [1.92, 1.93, 1.94, 1.951, 1.961]}, "charge_0": {"change_in_formation_energy_meV": [462, 235, 0, -241, -486], "mean_distance_from_Hf_to_its_4_nearest_N_Å": [2.046, 2.056, 2.067, 2.078, 2.09], "mean_distance_from_Ga_to_its_4_nearest_N_Å": [1.921, 1.932, 1.943, 1.953, 1.964]}, "charge_-1": {"change_in_formation_energy_meV": [770, 407, 0, -411, -826], "mean_distance_from_Hf_to_its_4_nearest_N_Å": [2.058, 2.068, 2.079, 2.09, 2.103], "mean_distance_from_Ga_to_its_3_nearest_N_Å": [2.0, 2.015, 2.031, 2.05, 2.07]}, "(+1/0)_above_the_valence_band_eV": [5.089, 5.028, 4.929, 4.833, 4.74], "(0/-1)_between_different_centres_above_the_valence_band_eV": [5.329, 5.192, 5.021, 4.851, 4.681], "notes": ["At +2%, the two levels of the charge 0 are in reverse order, so these forms give it no stable range there, though another of its centres might."]}, "uniaxial_stress_along_[1 0 0]_unless_another_is_named": {"strain_%": [-1.0, 0.0, 1.0], "stress_GPa": [-3.53, 0.0, 3.35], "volume_change_per_unit_strain": 0.51, "band_gap_eV": [5.698, 5.623, 5.544], "charge_+1": {"direction": ["[0 1 0]", null, "[1 0 0]"], "change_in_formation_energy_meV": [47, 0, -53], "the_same_at_the_conduction_band_meV": [122, 0, -132], "mean_distance_from_Hf_to_its_4_nearest_N_Å": [2.022, 2.024, 2.027], "mean_distance_from_Ga_to_its_4_nearest_N_Å": [1.937, 1.94, 1.944]}, "charge_0": {"direction": ["[1 0 0]", null, "[0 1 0]"], "change_in_formation_energy_meV": [74, 0, -92], "mean_distance_from_Hf_to_its_4_nearest_N_Å": [2.063, 2.067, 2.071], "mean_distance_from_Ga_to_its_4_nearest_N_Å": [1.939, 1.943, 1.946]}, "charge_-1": {"direction": ["[1 0 0]", null, "[0 1 0]"], "change_in_formation_energy_meV": [133, 0, -163], "mean_distance_from_Hf_to_its_4_nearest_N_Å": [2.075, 2.079, 2.083], "mean_distance_from_Ga_to_its_3_nearest_N_Å": [2.025, 2.031, 2.036]}, "(+1/0)_above_the_valence_band_eV": [4.956, 4.929, 4.889], "(0/-1)_between_different_centres_above_the_valence_band_eV": [5.08, 5.021, 4.95]}}, "run_times": ["HSE06 relaxation and search for lower states of the perfect supercell, in the DFT code (300 atoms): 30 s on one H100.", "HSE06 relaxation and search for lower states, in the DFT code, 3 runs (300 atoms): 36 to 55 s each on one H100.", "HSE06 relaxations and searches for lower states under strain of the perfect supercell, in the DFT code, 4 runs (300 atoms): 50 to 97 s each on one H200.", "HSE06 relaxations and searches for lower states under strain, in the DFT code, 3 runs (300 atoms): 241 to 298 s each on one H100.", "DD-r²SCAN relaxation and search for lower states of the perfect supercell, in the DFT code (300 atoms): 43 s on one H200.", "DD-r²SCAN relaxation and search for lower states, in the DFT code, 3 runs (300 atoms): 54 to 58 s each on one H100.", "r²SCAN relaxation and search for lower states of the perfect supercell, in the DFT code (300 atoms): 66 s on 16 vCPUs (AMD EPYC).", "r²SCAN relaxation and search for lower states, in the DFT code, 3 runs (300 atoms): 205 to 244 s each on 16 vCPUs (AMD EPYC 9755, Intel Xeon 6975P-C)."]}